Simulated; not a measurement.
{"reaction": "Ni(CO)3 + CH3CH2I → Ni(C2H5)I(CO)3", "what": "Oxidative addition in the gas: the metal inserts into the C–I bond of CH3CH2I.", "about": "One reaction of two uncharged molecules in the gas. The first is a precursor for atomic layer or chemical vapour deposition, a fragment of one or the product of its earlier exchanges, and the other a co-reactant, etchant, by-product or radical that it may meet. Such reactions run where doses overlap, and are only analogues of those on a surface. The reaction was listed by rule, so the same pair may react faster in another way, and its molecules may never have been made. Each is taken as a monomer, though some, such as BH3 and many of Al's, dimerise. Formulas show which atoms are joined, and no multiple bonds.", "method": {"program": "PySCF 2.15.1, in Gaussian basis sets with density fitting. Elements beyond Kr have scalar-relativistic core potentials, and lighter ones no relativity.", "search": "The learned potential OrbMol-v2 searched each molecule's shapes, conformers and spins. It sought the path from random guesses with the bonds half made, and by drawing the free molecules together, and followed each saddle down on both sides. Isomers of one complex are taken to interconvert freely.", "structures": "The lowest few forms of each molecule and the lowest path's saddles were relaxed in ωB97X-D3(BJ), in def2-TZVP with def2-SVP on C and H. So were that path's intermediates, and the reactants' complex and the deepest one where the potential binds them by over 34 kJ/mol, in one whole spin. That functional also gave the harmonic vibrations (by finite differences), the dipoles, the Mayer bond orders and the Hirshfeld charges, whose free atoms are spherical, spin-restricted Hartree–Fock ones. A structure that is marked as repeated is ωB97X-V's instead, as are its vibrations.", "energies": "Single points on those structures in def2-TZVPD, with no counterpoise correction. ωB97M-V is the main method, and each molecule has the spin that is lowest in it. Open shells are unrestricted, and so is a singlet saddle, pair's complex or molecule with a partly filled d shell, where ωB97X-D3(BJ) finds that lower. Those states were tested for stability only in that functional, from which the others start. The d⁰ molecules of Cr, Ru and Os were tested too, unless a doubt says otherwise, but are taken as open shells only where all four functionals prefer that by 8 kJ/mol or more, since exact exchange favours it. Other singlet molecules are restricted and untested. r²SCAN has no exact exchange, and usually puts barriers too low. Spin–orbit coupling is left out, but for the levels of free O, OH and halogen atoms, which are from separate first-order PBE0 runs in our DFT code.", "CCSD(T)": "On restricted Hartree–Fock orbitals with a frozen core, in def2-TZVPP, plus MP2's change on going to def2-QZVPP. It isn't extrapolated to a complete basis. Transition metals' outer s and p shells, and the d shells of Ga to Br and In to I, are correlated in these valence bases with no counterpoise correction, which overbinds their saddles and complexes (by up to 26 kJ/mol, or 39%, in a few tests in MP2).", "thermal_terms": "Ideal gases at 1 bar, of rigid rotors with unscaled harmonic vibrations, each in one conformer. The entropy of modes under about 100 cm⁻¹ is damped by Grimme's formula. All the methods share these terms.", "rates": "Transition-state theory from the free reactants over each saddle, with Eckart's tunnelling. That is in series with their meeting, as hard spheres 5 Å across, and with the products' parting, by detailed balance with such a meeting (or for a single product, with its falling apart at kT/h). They're forward rates, in the limit of high pressure, with any complex in a steady state. An error of 10 kJ/mol changes one eightfold at 300 °C. The shared entropies' error can be tenfold too, and isn't in the spread."}, "known_errors": ["Against measurements on small molecules, ωB97M-V missed three of our five marks. Its reaction enthalpies are off by 7 kJ/mol on average (8%) in 27 cases with no transition metal, which passed, and by 20 (24%) in 14 with one, which missed. Its 16 rates of abstraction are off threefold on average, which passed. Its 12 other rates are off twentyfold, and their changes between like cases by 106%, which missed. The worst are its only two of transition metals: Ti(NMe2)4 with NH3 is ten million times too slow, for no known reason, and Fe(CO)4 with H2, which changes spin, 20,000 times too fast. Its 20 activation energies are off by 7 kJ/mol (42%), which missed. In that order CCSD(T), which lacks that Ti case, is off by 6%, 16%, elevenfold, eightfold and 21%. Four more cases have no calculated rate. Nearly all the rates are of silanes and germanes, and none is of Mo, W, Ru, Rh or Ir, nor of an exchange between centres, a silylation, an addition to an oxo or a transfer of O.", "In 47 random cases with a rate, most of them small, a separate search from other random starts gave one over ten times higher in 1 (2%), by 300,000 times, and over ten times lower in 2.", "DFT refines only the potential's lowest saddle for a stage, unless that fails. "], "molecules": {"Ni(CO)3": {"spin": "singlet", "charges_e": ["Ni -0.04"], "dipole_D": 0.0, "symmetry_number": 6}, "CH3CH2I": {"spin": "singlet", "reacting_bonds": ["C–I 2.13 Å, order 1.03"], "charges_e": ["C -0.08"], "dipole_D": 1.91, "symmetry_number": 1}, "Ni(C2H5)I(CO)3": {"spin": "singlet", "reacting_bonds": ["Ni–C 1.98 Å, order 0.89", "Ni–I 2.55 Å, order 0.83"], "charges_e": ["Ni +0.00"], "dipole_D": 4.51, "symmetry_number": 1}}, "the_parted_bond_in_the_product": "C–I 4.54 Å, order 0.09", "reaction_enthalpy_at_298_K_kJ_mol": {"ωB97M-V": -7.4, "PW6B95-D3(BJ)": -4.8, "PBE0-D3(BJ)": -6.9, "r²SCAN-D4": -21.9, "CCSD(T)": -34.3, "range": "29.5 kJ/mol, 196% of their mean size", "signs": "agree"}, "of_which_zero_point_kJ_mol": 3.4, "reaction_entropy_at_298_K_J_mol_K": -164.6, "ωB97M-V_reaction_free_energy_at_1_bar_kJ_mol": {"100 °C": 54.8, "200 °C": 72.1, "300 °C": 89.3, "400 °C": 106.5}, "paths": [{"whole_spin": "singlet", "tries": 128, "path": "The lowest found. A lower one may exist.", "stages": [{"saddle_between": "the reactants' complex and the product, by descents on the potential, whose saddle is like this one", "imaginary_mode_cm-1": "385i", "enthalpy_over_the_free_reactants_at_298_K_kJ_mol": {"ωB97M-V": 100.5, "PW6B95-D3(BJ)": 92.5, "PBE0-D3(BJ)": 90.9, "r²SCAN-D4": 67.7, "CCSD(T)": 69.7, "range": "32.8 kJ/mol, 39% of their mean size", "signs": "agree"}, "of_which_zero_point_kJ_mol": -0.1, "entropy_at_298_K_J_mol_K": -162.8, "parting": ["C–I 2.55 Å, order 0.58"], "forming": ["Ni–C 2.41 Å, order 0.37", "Ni–I 2.54 Å, order 0.58"], "charge_on_the_first_reactants_atoms_e": -0.04, "structure_Å": "Ni 0.00 0.00 0.00; C 0.15 -0.72 -1.70; O 0.24 -1.23 -2.71; C -0.24 -1.50 1.09; O -0.35 -2.40 1.77; C -1.44 1.07 0.41; O -2.36 1.67 0.72; C 1.05 3.29 0.01; H 1.97 3.51 0.57; H 0.21 3.31 0.71; H 0.89 4.10 -0.73; C 1.14 1.99 -0.75; H 2.07 1.84 -1.30; H 0.29 1.84 -1.41; I 2.24 0.56 1.06"}]}], "rates": {"°C": [100, 200, 300, 400], "log10_rate_constant_cm3_per_molecule_and_s": {"ωB97M-V": [-29.1, -26.0, -24.0, -22.5], "PW6B95-D3(BJ)": [-27.9, -25.1, -23.2, -21.9], "PBE0-D3(BJ)": [-27.7, -24.9, -23.1, -21.8], "r²SCAN-D4": [-24.5, -22.4, -21.0, -20.0], "CCSD(T)": [-24.7, -22.6, -21.2, -20.1], "range": [4.6, 3.6, 3.0, 2.5]}, "ωB97M-V_log10_chance_per_collision": [-19.5, -16.4, -14.5, -13.1], "ωB97M-V_limited_at_300_°C_by": "a saddle", "ωB97M-V_tunnelling_factor_at_the_highest_saddle": [1.1, 1.1, 1.0, 1.0]}, "doubts": ["A single product has to lose its energy in collisions, so at a reactor's low pressure the rate can be far lower, or the product may fall apart in another way.", "Only side-on paths were sought, and none by attack on the carbon's back or by radicals.", "Some of these results are doubtful; see the notes after them."], "notes_on_the_results": {"doubts": ["CCSD(T) is unsure for Ni(C2H5)I(CO)3, whose T1 diagnostic is 0.048.", "The product's values are for its lowest isomer, whose new ligands are 180° apart. The path may end in a higher isomer that has them side by side, and no way between the two was sought."]}, "run_times": ["search over shapes, conformers and spins, with the learned potential OrbMol-v2, 3 runs (7 to 15 atoms): 19 to 72 s each on 4 vCPUs (AMD EPYC).", "ωB97X-D3(BJ) relaxations and vibrations, and single points in four functionals, in PySCF, 2 runs (7 to 15 atoms): 214 to 4,119 s each on 8 vCPUs (Intel Xeon).", "ωB97X-D3(BJ) relaxations and vibrations, and single points in four functionals, in PySCF (8 atoms): 100 s on 4 vCPUs (AMD EPYC).", "search for a reaction's path, with the learned potential OrbMol-v2, 2 runs (15 atoms): 361 to 414 s each on 16 vCPUs (AMD EPYC).", "ωB97X-D3(BJ) saddle search and vibrations, and single points in four functionals, in PySCF (15 atoms): 2,131 s on 8 vCPUs (AMD EPYC).", "ωB97X-D3(BJ) relaxation of a complex, its vibrations, and single points in four functionals, in PySCF (15 atoms): 1,770 s on 8 vCPUs (AMD EPYC).", "ωB97X-V relaxation of a complex, its vibrations, and single points in four functionals, in PySCF (15 atoms): 1,091 s on 32 vCPUs (AMD EPYC).", "CCSD(T) in a triple-zeta basis, and MP2 in that and a quadruple-zeta one, in PySCF, 2 runs (15 atoms): 8,335 to 9,644 s each on 32 vCPUs (AMD EPYC).", "CCSD(T) in a triple-zeta basis, and MP2 in that and a quadruple-zeta one, in PySCF (7 atoms): 718 s on 16 vCPUs (AMD EPYC).", "CCSD(T) in a triple-zeta basis, and MP2 in that and a quadruple-zeta one, in PySCF (8 atoms): 102 s on 8 vCPUs (AMD EPYC)."]}